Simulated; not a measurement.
{"formula": "Mg4P6N12Se", "space_group": "I-43m", "property": "phonon spectrum", "method": {"name": "harmonic phonons by finite displacements in r²SCAN", "program": "The DFT code for the forces and phonopy 4.13 for the interpolation, with our own scripts for the force constants and sums", "known_error": "In our tests of r²SCAN on insulators without moments, the highest optical frequency at Γ, without any longitudinal shift, was typically 1.3% from the measured one (91 crystals) and the entropy at 298 K 1.2% (62), with nine in ten within about 6 and 4%, but one soft polar mode was 30% too low."}, "notes": ["The force constants are from frozen waves at 5 distinct wavevectors, on a superlattice that is at least 16 Å across.", "The LO–TO splitting is from Born charges and ε∞ found by perturbation theory with r²SCAN.", "The optical frequencies at Γ are without the shift of the longitudinal modes.", "The sums over the modes are given whether or not the crystal survives to each temperature, and leave out anharmonicity and thermal expansion.", "An instability between the calculated wavevectors could be missed, as could a weak one to a uniform strain.", "The Debye temperature is that of a Debye spectrum with the same mean frequency, and can lie far from the usual one, which rests on the sound waves.", "The dispersion's lines are in the reciprocal axes of the conventional cell, and run from Γ up to the wave that doubles the primitive cell. A point with * is interpolated, which is least sure for the lowest branches, and can make a real mode imaginary. At ζ = 0 the longitudinal modes have their shift for that direction.", "The remaining notes are on the crystal's structure and ground state.", "The gap in r²SCAN is typically 20 to 30% too narrow, by our tests."], "structure": {"cell": {"a": 8.331}, "sites": [["Mg", "8c", 0.177, 0.177, 0.177], ["P", "12d", 0.25, 0.5, 0], ["N", "24g", 0.1436, 0.1436, 0.4202], ["Se", "2a", 0, 0, 0]], "relaxed_in": "r²SCAN", "starting_structure": "a guess, made by putting other elements into another crystal's structure, and relaxing or resizing it with learned potentials"}, "values": {"has_imaginary_modes": false, "highest_frequency_cm-1": 1188, "optical_frequencies_at_gamma_cm-1": [134, 134, 134, 171, 171, 171, 207, 207, 207, 288, 288, 293, 293, 293, 295, 296, 301, 301, 301, 330, 330, 330, 399, 399, 399, 403, 403, 423, 448, 448, 448, 534, 534, 534, 563, 563, 563, 604, 604, 604, 673, 673, 706, 728, 728, 728, 750, 750, 844, 844, 844, 890, 890, 890, 983, 1036, 1036, 1036, 1053, 1053, 1053, 1145, 1145, 1170, 1170, 1170], "highest_longitudinal_frequency_at_gamma_cm-1": 1173, "frequencies_at_zone_boundary_cm-1": {"N": [91, 111, 111, 113, 152, 159, 170, 183, 226, 228, 230, 232, 239, 250, 268, 271, 273, 277, 298, 300, 309, 310, 340, 351, 374, 374, 376, 403, 408, 408, 438, 457, 474, 477, 483, 498, 539, 543, 549, 592, 593, 596, 621, 667, 687, 708, 719, 731, 763, 776, 799, 817, 834, 838, 858, 898, 923, 1007, 1014, 1029, 1050, 1057, 1061, 1135, 1149, 1163, 1167, 1175, 1188], "H": [105, 105, 105, 187, 187, 187, 196, 196, 196, 229, 229, 243, 243, 243, 270, 270, 270, 292, 292, 292, 340, 358, 358, 358, 361, 361, 368, 368, 368, 420, 420, 420, 479, 482, 482, 482, 526, 526, 570, 570, 570, 627, 627, 627, 709, 709, 722, 793, 793, 793, 803, 803, 803, 833, 884, 884, 884, 1023, 1023, 1023, 1057, 1057, 1057, 1115, 1162, 1162, 1181, 1181, 1181]}, "dispersion_cm-1": {"(ζ, 0, 0)": {"ζ = 0": [0, 0, 0, 134, 134, 135, 171, 171, 171, 207, 207, 216, 288, 288, 293, 293, 295, 295, 296, 301, 301, 301, 330, 330, 344, 399, 399, 399, 403, 403, 423, 448, 448, 453, 534, 534, 534, 563, 563, 584, 604, 604, 629, 673, 673, 706, 728, 728, 728, 750, 750, 844, 844, 864, 890, 890, 905, 983, 1036, 1036, 1053, 1053, 1053, 1145, 1145, 1170, 1170, 1170, 1173], "ζ = 1/2": [95, 95, 113, 142, 142, 167, 181, 184, 184, 208, 228, 228, 232, 263, 274, 282, 282, 298, 298, 300, 312, 333, 340, 340, 350, 375, 382, 382, 405, 427, 441, 457, 457, 472, 485, 485, 549, 559, 573, 573, 577, 616, 616, 638, 706, 710, 715, 758, 758, 768, 783, 823, 823, 850, 891, 891, 900, 1000, 1028, 1028, 1055, 1057, 1057, 1129, 1149, 1170, 1175, 1175, 1178], "ζ = 1": [105, 105, 105, 187, 187, 187, 196, 196, 196, 229, 229, 243, 243, 243, 270, 270, 270, 292, 292, 292, 340, 358, 358, 358, 361, 361, 368, 368, 368, 420, 420, 420, 479, 482, 482, 482, 526, 526, 570, 570, 570, 627, 627, 627, 709, 709, 722, 793, 793, 793, 803, 803, 803, 833, 884, 884, 884, 1023, 1023, 1023, 1057, 1057, 1057, 1115, 1162, 1162, 1181, 1181, 1181]}, "(ζ, ζ, 0)": {"ζ = 0": [0, 0, 0, 134, 134, 135, 171, 171, 171, 207, 207, 216, 288, 288, 293, 293, 295, 295, 296, 301, 301, 301, 330, 330, 344, 399, 399, 399, 403, 403, 423, 448, 448, 453, 534, 534, 534, 563, 563, 584, 604, 604, 629, 673, 673, 706, 728, 728, 728, 750, 750, 844, 844, 864, 890, 890, 905, 983, 1036, 1036, 1053, 1053, 1053, 1145, 1145, 1170, 1170, 1170, 1173], "ζ = 1/4*": [60, 73, 112, 132, 136, 141, 170, 173, 187, 208, 218, 223, 251, 267, 277, 285, 292, 293, 297, 299, 311, 324, 334, 343, 349, 381, 388, 401, 408, 414, 420, 454, 459, 466, 505, 515, 532, 563, 567, 585, 594, 603, 623, 670, 680, 707, 722, 730, 744, 761, 773, 833, 839, 851, 877, 894, 916, 991, 1029, 1032, 1052, 1056, 1058, 1139, 1147, 1167, 1168, 1172, 1181], "ζ = 1/2": [91, 111, 111, 113, 152, 159, 170, 183, 226, 228, 230, 232, 239, 250, 268, 271, 273, 277, 298, 300, 309, 310, 340, 351, 374, 374, 376, 403, 408, 408, 438, 457, 474, 477, 483, 498, 539, 543, 549, 592, 593, 596, 621, 667, 687, 708, 719, 731, 763, 776, 799, 817, 834, 838, 858, 898, 923, 1007, 1014, 1029, 1050, 1057, 1061, 1135, 1149, 1163, 1167, 1175, 1188]}, "(ζ, ζ, ζ)": {"ζ = 0": [0, 0, 0, 134, 134, 135, 171, 171, 171, 207, 207, 216, 288, 288, 293, 293, 295, 295, 296, 301, 301, 301, 330, 330, 344, 399, 399, 399, 403, 403, 423, 448, 448, 453, 534, 534, 534, 563, 563, 584, 604, 604, 629, 673, 673, 706, 728, 728, 728, 750, 750, 844, 844, 864, 890, 890, 905, 983, 1036, 1036, 1053, 1053, 1053, 1145, 1145, 1170, 1170, 1170, 1173], "ζ = 1/2": [108, 108, 108, 145, 145, 157, 157, 157, 234, 234, 234, 235, 235, 256, 256, 256, 280, 292, 292, 292, 318, 326, 326, 326, 373, 373, 390, 405, 405, 405, 452, 452, 452, 510, 510, 510, 525, 544, 544, 544, 592, 592, 665, 665, 665, 718, 718, 718, 776, 776, 776, 840, 840, 840, 858, 858, 948, 1015, 1015, 1015, 1045, 1062, 1062, 1148, 1148, 1148, 1177, 1177, 1177], "ζ = 1": [105, 105, 105, 187, 187, 187, 196, 196, 196, 229, 229, 243, 243, 243, 270, 270, 270, 292, 292, 292, 340, 358, 358, 358, 361, 361, 368, 368, 368, 420, 420, 420, 479, 482, 482, 482, 526, 526, 570, 570, 570, 627, 627, 627, 709, 709, 722, 793, 793, 793, 803, 803, 803, 833, 884, 884, 884, 1023, 1023, 1023, 1057, 1057, 1057, 1115, 1162, 1162, 1181, 1181, 1181]}}, "density_of_states": {"bin_width_cm-1": 100, "percent_of_modes": [2, 10, 16, 12, 11, 9, 5, 9, 7, 2, 8, 9]}, "mean_frequency_cm-1": 564, "mean_frequency_by_element_cm-1": {"Mg": 305, "P": 592, "N": 671, "Se": 144}, "debye_temperature_of_the_mean_frequency_K": 1082, "widest_gap_cm-1": 53, "branch_groups": [{"branches": 57, "range_cm-1": [0, 948], "kinetic_energy_percent": {"N": 46, "P": 28, "Mg": 21}}, {"branches": 3, "range_cm-1": [983, 1036], "kinetic_energy_percent": {"N": 82, "P": 18}}, {"branches": 3, "range_cm-1": [1045, 1062], "kinetic_energy_percent": {"N": 84, "P": 16}}, {"branches": 6, "range_cm-1": [1115, 1188], "kinetic_energy_percent": {"N": 84, "P": 16}}], "zero_point_energy_meV_per_atom": 104.9, "vibrational_free_energy_meV_per_atom": {"50 K": 105, "100 K": 104, "200 K": 99, "298 K": 90, "600 K": 31, "1000 K": -97}, "vibrational_entropy_J_per_K_mol_atoms": {"50 K": 0.4, "100 K": 2.2, "200 K": 7.2, "298 K": 12.1, "600 K": 24.7, "1000 K": 36.1}, "isochoric_heat_capacity_J_per_K_mol_atoms": {"50 K": 1.2, "100 K": 4.4, "200 K": 10.4, "298 K": 14.6, "600 K": 20.9, "1000 K": 23.3}, "isochoric_specific_heat_at_298_K_J_per_g_K": 0.632, "mean_on_site_force_constant_N_per_m": {"Mg": 154, "P": 791, "N": 461, "Se": 119}, "rms_displacement_along_one_axis_at_298_K_Å": {"Mg": 0.078, "P": 0.054, "N": 0.069, "Se": 0.083}, "rms_displacement_along_one_axis_at_0_K_Å": {"Mg": 0.052, "P": 0.037, "N": 0.051, "Se": 0.042}}, "ground_state": {"method": "r²SCAN", "program": "dft", "energy_above_hull_meV_per_atom": 0, "magnetic_order": "none"}, "notes_on_the_results": {"notes": ["The zone's boundary is listed only where a wave doubles the cell. The softest mode there has 58% of its kinetic energy on Se, 18% on Mg, 13% on N and 10% on P. Se moves furthest."]}, "run_times": {"this_property": ["r²SCAN single point, 9 runs (23 atoms, 32 k-points): 16 to 26 s each on 4 vCPUs (AMD EPYC), summing to 3.3 min.", "r²SCAN single point, 38 runs: from 15 s (46 atoms, 16 k-points) to 54 s (92 atoms, 8 k-points) on 16 vCPUs (AMD EPYC), summing to 18 min.", "r²SCAN DFPT permittivity and Born charges with their ground state (23 atoms, 32 k-points, further k-points of its own for the field's response): 15 s on 16 vCPUs (AMD EPYC).", "phonopy, phonon spectrum and thermal properties from given force constants (23 atoms): 4 s on 4 vCPUs (AMD EPYC).", "phonopy, phonon density of states from given force constants (23 atoms): 3 s on 4 vCPUs (AMD EPYC).", "phonopy, phonon dispersion from given force constants (23 atoms): 3 s on 4 vCPUs (AMD EPYC).", "Together these used 5.0 vCPU-hours."]}}